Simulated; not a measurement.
{"formula": "Ca6PtAg", "space_group": "Amm2", "property": "plasma frequency and Fermi velocity", "method": {"name": "r²SCAN", "program": "The DFT code and BoltzTraP2 26.3.1", "known_error": "In our tests on 28 metals, its plasma frequencies missed the measured ones by 13% in the median and were mostly too high, most of all in the magnets Fe and FeSn, at 1.7 and 2.6 times the measured."}, "notes": ["BoltzTraP2 interpolated the bands from 1020 irreducible k-points. The sums over the Fermi surface are at 300 K, without spin–orbit coupling. The plasma frequency is Drude's, unscreened. All electrons are taken to have one mean free path λ, which isn't calculated. Correlations that make electrons heavier are left out."], "structure": {"cell": {"a": 9.562, "b": 4.158, "c": 13.07}, "sites": [["Ca", "2a", 0, 0, 0], ["Ca", "2b", 0.5, 0, 0.1518], ["Ca", "4c", 0.1761, 0, 0.7327], ["Ca", "4c", 0.3043, 0, 0.4369], ["Pt", "2a", 0, 0, 0.3417], ["Ag", "2b", 0.5, 0, 0.8304]], "relaxed_in": "r²SCAN", "starting_structure": "a guess, made by putting other elements into another crystal's structure, and relaxing or resizing it with learned potentials"}, "values": {"plasma_frequency_eV": 3.16, "rms_fermi_velocity_1e5_m_per_s": 4.21, "resistivity_times_mean_free_path_1e-16_ohm_m2": 22.4, "lowest_plasma_frequency_eV": 2.89, "highest_plasma_frequency_eV": 3.51, "resistivity_times_mean_free_path_along_best_axis_1e-16_ohm_m2": 19.0, "resistivity_times_mean_free_path_along_worst_axis_1e-16_ohm_m2": 25.8}, "ground_state": {"method": "r²SCAN", "program": "dft", "energy_above_hull_meV_per_atom": 12, "magnetic_order": "none"}, "notes_on_the_results": {"notes": ["The plasma frequency is 3.51 eV along c, 3.06 along b and 2.89 along a, with a root mean square of 3.16. On their own k-mesh, these sums have 0.70 states per eV and atom at the Fermi level.", "The resistivity times λ is 19.0 × 10⁻¹⁶ Ω m² along c, 23.5 along b and 25.8 along a, with a harmonic mean of 22.4."]}, "run_times": {"this_property": ["r²SCAN single point with band energies (8 atoms, 160 k-points, bands at 66 k-points): 47 s on 4 vCPUs (AMD EPYC).", "r²SCAN single point with band energies, 6 runs (8 atoms, 160 k-points): from 13 s (bands at 168 k-points) to 35 s (bands at 1,020 k-points) on 16 vCPUs (AMD EPYC), summing to 2.4 min.", "BoltzTraP2, band interpolation and Boltzmann transport, 4 runs (8 atoms): from 4 s (7 bands, 66 irreducible k-points) to 7 s (8 bands, 1,020 irreducible k-points) on 4 vCPUs (AMD EPYC), summing to 20 s.", "Together these used 42 vCPU-minutes."]}}